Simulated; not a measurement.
{"reaction": "RhCp + HI → RhHCpI", "what": "Oxidative addition in the gas: the metal inserts into the I–H bond of HI.", "abbreviations": {"Cp": "cyclopentadienyl, C5H5"}, "about": "One reaction of two uncharged molecules in the gas. The first is a precursor for atomic layer or chemical vapour deposition, a fragment of one or the product of its earlier exchanges, and the other a co-reactant, etchant, by-product or radical that it may meet. Such reactions run where doses overlap, and are only analogues of those on a surface. The reaction was listed by rule, so the same pair may react faster in another way, and its molecules may never have been made. Each is taken as a monomer, though some, such as BH3 and many of Al's, dimerise. Formulas show which atoms are joined, and no multiple bonds.", "method": {"program": "PySCF 2.15.1, in Gaussian basis sets with density fitting. Elements beyond Kr have scalar-relativistic core potentials, and lighter ones no relativity.", "search": "The learned potential OrbMol-v2 searched each molecule's shapes, conformers and spins. It sought the path from random guesses with the bonds half made, and by drawing the free molecules together, and followed each saddle down on both sides. Isomers of one complex are taken to interconvert freely.", "structures": "The lowest few forms of each molecule and the lowest path's saddles were relaxed in ωB97X-D3(BJ), in def2-TZVP with def2-SVP on C and H. So were that path's intermediates, and the reactants' complex and the deepest one where the potential binds them by over 34 kJ/mol, in one whole spin. That functional also gave the harmonic vibrations (by finite differences), the dipoles, the Mayer bond orders and the Hirshfeld charges, whose free atoms are spherical, spin-restricted Hartree–Fock ones.", "energies": "Single points on those structures in def2-TZVPD, with no counterpoise correction. ωB97M-V is the main method, and each molecule has the spin that is lowest in it. Open shells are unrestricted, and so is a singlet saddle, pair's complex or molecule with a partly filled d shell, where ωB97X-D3(BJ) finds that lower. Those states were tested for stability only in that functional, from which the others start. The d⁰ molecules of Cr, Ru and Os were tested too, unless a doubt says otherwise, but are taken as open shells only where all four functionals prefer that by 8 kJ/mol or more, since exact exchange favours it. Other singlet molecules are restricted and untested. r²SCAN has no exact exchange, and usually puts barriers too low. Spin–orbit coupling is left out, but for the levels of free O, OH and halogen atoms, which are from separate first-order PBE0 runs in our DFT code.", "CCSD(T)": "On restricted Hartree–Fock orbitals with a frozen core, in def2-TZVPP, plus MP2's change on going to def2-QZVPP. It isn't extrapolated to a complete basis. Transition metals' outer s and p shells, and the d shells of Ga to Br and In to I, are correlated in these valence bases with no counterpoise correction, which overbinds their saddles and complexes (by up to 26 kJ/mol, or 39%, in a few tests in MP2).", "thermal_terms": "Ideal gases at 1 bar, of rigid rotors with unscaled harmonic vibrations, each in one conformer. The entropy of modes under about 100 cm⁻¹ is damped by Grimme's formula. All the methods share these terms.", "rates": "Transition-state theory from the free reactants over each saddle, with Eckart's tunnelling. That is in series with their meeting, as hard spheres 5 Å across, and with the products' parting, by detailed balance with such a meeting (or for a single product, with its falling apart at kT/h). They're forward rates, in the limit of high pressure, with any complex in a steady state. An error of 10 kJ/mol changes one eightfold at 300 °C. The shared entropies' error can be tenfold too, and isn't in the spread."}, "known_errors": ["Against measurements on small molecules, ωB97M-V missed three of our five marks. Its reaction enthalpies are off by 7 kJ/mol on average (8%) in 27 cases with no transition metal, which passed, and by 20 (24%) in 14 with one, which missed. Its 16 rates of abstraction are off threefold on average, which passed. Its 12 other rates are off twentyfold, and their changes between like cases by 106%, which missed. The worst are its only two of transition metals: Ti(NMe2)4 with NH3 is ten million times too slow, for no known reason, and Fe(CO)4 with H2, which changes spin, 20,000 times too fast. Its 20 activation energies are off by 7 kJ/mol (42%), which missed. In that order CCSD(T), which lacks that Ti case, is off by 6%, 16%, elevenfold, eightfold and 21%. Four more cases have no calculated rate. Nearly all the rates are of silanes and germanes, and none is of Mo, W, Ru, Rh or Ir, nor of an exchange between centres, a silylation, an addition to an oxo or a transfer of O.", "In 47 random cases with a rate, most of them small, a separate search from other random starts gave one over ten times higher in 1 (2%), by 300,000 times, and over ten times lower in 2.", "DFT refines only the potential's lowest saddle for a stage, unless that fails. "], "molecules": {"RhCp": {"spin": "triplet", "other_spins_over_it_kJ_mol": {"singlet, as one determinant that mixes spins (⟨S²⟩ is 1.01 in ωB97M-V), so the pure spin's gap can be twice this": {"ωB97M-V": 27.8, "PW6B95-D3(BJ)": 25.3, "PBE0-D3(BJ)": 26.3, "r²SCAN-D4": 24.7}}, "charges_e": ["Rh +0.23"], "dipole_D": 1.63, "symmetry_number": 5}, "HI": {"spin": "singlet", "reacting_bonds": ["I–H 1.61 Å, order 0.99"], "charges_e": ["I -0.06"], "dipole_D": 0.51, "symmetry_number": 1}, "RhHCpI": {"spin": "singlet", "reacting_bonds": ["Rh–I 2.53 Å, order 0.99", "Rh–H 1.55 Å, order 0.89"], "charges_e": ["Rh +0.26"], "dipole_D": 5.91, "symmetry_number": 1}}, "the_parted_bond_in_the_product": "I–H 2.84 Å, order 0.04", "reaction_enthalpy_at_298_K_kJ_mol": {"ωB97M-V": -207.4, "PW6B95-D3(BJ)": -218.9, "PBE0-D3(BJ)": -227.6, "r²SCAN-D4": -265.7, "CCSD(T)": -252.6, "range": "58.3 kJ/mol, 25% of their mean size", "signs": "agree"}, "of_which_zero_point_kJ_mol": 12.5, "reaction_entropy_at_298_K_J_mol_K": -139.2, "ωB97M-V_reaction_free_energy_at_1_bar_kJ_mol": {"100 °C": -154.9, "200 °C": -140.1, "300 °C": -125.3, "400 °C": -110.5}, "paths": [{"whole_spin": "singlet", "tries": 80, "path": "The lowest found. A lower one may exist.", "stages": [{"no_barrier": "On the potential the free reactants can fall together into the product with no barrier. ωB97X-D3(BJ) single points at 25 places on that approach, from +49 to -237 kJ/mol over those molecules in their lowest spins, show none over 4 kJ/mol, though one between two of them wouldn't show, and that functional and basis tend to bind more than ωB97M-V does."}]}, {"whole_spin": "triplet", "tries": 264, "path": "The lowest found. A lower one may exist.", "stages": [{"saddle_between": "the reactants' complex and the product, by descents in DFT", "imaginary_mode_cm-1": "496i", "enthalpy_over_the_free_reactants_at_298_K_kJ_mol": {"ωB97M-V": -60.6, "PW6B95-D3(BJ)": -65.3, "PBE0-D3(BJ)": -71.5, "r²SCAN-D4": -85.5, "CCSD(T)": -78.5, "range": "24.9 kJ/mol, 34% of their mean size", "signs": "agree"}, "of_which_zero_point_kJ_mol": 1.6, "entropy_at_298_K_J_mol_K": -107.2, "parting": ["I–H 1.63 Å, order 0.90"], "forming": ["Rh–I 2.66 Å, order 0.51", "Rh–H 2.57 Å, order 0.06"], "charge_on_the_first_reactants_atoms_e": -0.15, "spin_on_them": 1.9, "structure_Å": "Rh 0.00 0.00 0.00; C 1.73 0.25 -1.51; H 2.73 -0.14 -1.36; C 0.65 -0.43 -2.14; H 0.69 -1.43 -2.58; C -0.49 0.44 -2.13; H -1.46 0.23 -2.58; C -0.10 1.66 -1.50; H -0.73 2.55 -1.37; C 1.27 1.54 -1.11; H 1.86 2.31 -0.62; I 0.41 -1.35 2.26; H -0.03 -2.35 1.04"}], "lowest_complexes_found": [{"what": "the reactants' complex", "enthalpy_over_the_free_reactants_at_298_K_kJ_mol": {"ωB97M-V": -71.4, "PW6B95-D3(BJ)": -76.4, "PBE0-D3(BJ)": -84.1, "r²SCAN-D4": -97.5, "range": "26.1 kJ/mol, 32% of their mean size", "signs": "agree"}, "entropy_at_298_K_J_mol_K": -113.9, "parting": ["I–H 1.62 Å, order 0.94"], "forming": ["Rh–I 2.59 Å, order 0.56", "Rh–H 3.47 Å, order 0.02"], "charge_on_the_first_reactants_atoms_e": -0.14, "spin_on_them": 1.92}]}], "rates": {"whole_spin": "singlet", "no_saddle": "The methods enter only by the reaction's free energy, so their agreement says nothing of the rate's error.", "°C": [100, 200, 300, 400], "log10_rate_constant_cm3_per_molecule_and_s": {"hard spheres": [-9.6, -9.5, -9.5, -9.5]}, "ωB97M-V_log10_chance_per_collision": [0.0, 0.0, 0.0, 0.0], "ωB97M-V_limited_at_300_°C_by": "the reactants' meeting, so this is only a ceiling, and the need to line up can make the real rate far lower"}, "doubts": ["A single product has to lose its energy in collisions, so at a reactor's low pressure the rate can be far lower, or the product may fall apart in another way.", "Some of these results are doubtful; see the notes after them."], "notes_on_the_results": {"doubts": ["The rate is the singlet path's, which the reactants in their lowest spins can reach only by a change of spin. That crossing wasn't calculated, and can make it far slower."]}, "run_times": ["search over shapes, conformers and spins, with the learned potential OrbMol-v2, 3 runs (2 to 13 atoms): 7 to 56 s each on 4 vCPUs (AMD EPYC, Intel Xeon).", "ωB97X-D3(BJ) relaxations and vibrations, and single points in four functionals, in PySCF, 2 runs (11 to 13 atoms): 617 to 1,001 s each on 8 vCPUs (AMD EPYC).", "ωB97X-D3(BJ) relaxations and vibrations, and single points in four functionals, in PySCF (2 atoms): 11 s on 4 vCPUs (AMD EPYC).", "search for a reaction's path, with the learned potential OrbMol-v2, 3 runs (13 atoms): 143 to 335 s each on 16 vCPUs (AMD EPYC, Intel Xeon).", "ωB97X-D3(BJ) single points along a path, in PySCF (13 atoms): 657 s on 8 vCPUs (AMD EPYC).", "ωB97X-D3(BJ) saddle search and vibrations, and single points in four functionals, in PySCF (13 atoms): 2,188 s on 8 vCPUs (AMD EPYC).", "ωB97X-D3(BJ) relaxation of a complex, its vibrations, and single points in four functionals, in PySCF (13 atoms): 1,506 s on 8 vCPUs (AMD EPYC).", "CCSD(T) in a triple-zeta basis, and MP2 in that and a quadruple-zeta one, in PySCF (13 atoms): 15,565 s on 32 vCPUs (AMD EPYC).", "CCSD(T) in a triple-zeta basis, and MP2 in that and a quadruple-zeta one, in PySCF, 2 runs (11 to 13 atoms): 3,381 to 4,122 s each on 16 vCPUs (AMD EPYC, Intel Xeon).", "CCSD(T) in a triple-zeta basis, and MP2 in that and a quadruple-zeta one, in PySCF (2 atoms): 5 s on 4 vCPUs (AMD EPYC)."]}